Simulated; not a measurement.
{"formula": "Na2Sn(PO4)2", "space_group": "P-3", "property": "Bader charges", "method": {"name": "r²SCAN, with Bader's analysis of the density", "program": "our DFT code", "known_error": "In our tests on over 100 crystals, our DFT code's and VASP's mean charges of an element differed by 0.01 e in the median, and by about 0.3 e at most, in perchlorates, where our DFT code's match a calculation with all the electrons."}, "notes": ["Sites are numbered by element in the order of the structure's list, and are given only where an element's atoms differ by 0.05 e or more.", "A Bader charge is not an oxidation state: in a salt it's usually smaller, and in an alloy it also counts how the atoms share the space.", "Our own script averages the atoms' charges, and gives any maximum of the density on a bond between two like atoms of a non-metal or metalloid to those atoms.", "The values leave out spin–orbit coupling.", "The remaining notes are on the crystal's structure and ground state.", "The gap in r²SCAN is typically 20 to 30% too narrow, by our tests."], "values": {"mean_charges_e": {"Na": 0.91, "Sn": 2.74, "P": 3.88, "O": -1.54}, "charges_of_unlike_sites_e": {"O1": -1.6, "O2": -1.52}, "mean_basin_volumes_Å3": {"Na": 9.3, "Sn": 9.5, "P": 2.8, "O": 16.2}}, "structure": {"cell": {"a": 4.872, "c": 8.428}, "sites": [["Na", "2d", "1/3", "2/3", 0.3518], ["Sn", "1a", 0, 0, 0], ["P", "2d", "1/3", "2/3", 0.7934], ["O", "2d", "1/3", "2/3", 0.6151], ["O", "6g", 0.0446, 0.3567, 0.855]], "relaxed_in": "r²SCAN", "starting_structure": "a guess, made by putting other elements into another crystal's structure, and relaxing or resizing it with learned potentials"}, "ground_state": {"method": "r²SCAN", "program": "our DFT code", "energy_above_hull_meV_per_atom": 0, "magnetic_order": "none"}, "notes_on_the_results": {"notes": ["The basins leave out 6% of the cell, where the density is under 0.001 electrons per bohr³."]}, "run_times": {"this_property": ["Our DFT code, r²SCAN single point with Bader charges (13 atoms, 288 k-points): 38 s on 4 vCPUs (Intel Xeon)."]}}